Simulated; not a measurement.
{"material": "Immm V₃B₄(001) on P6₃/mmc InGaO₃(11-20)", "family": "metals on semiconductors and insulators", "design": {"substrate": "InGaO3", "film": "V3B4", "fit": 1}, "method": "One abrupt interface between two stoichiometric slabs in vacuum, at 0 K, with the film strained to the substrate. Indices are on the axes of each space group's standard setting. Each crystal was relaxed beforehand in r²SCAN+rVV10 in VASP. The learned potential PET-MAD ranked its faces and endings, and with D3 chose the arrangement, and but for magnetic metals and some other magnets set the film's thinning and inner displacements and each slab's far face, which DFT holds as they are. r²SCAN+rVV10 in our DFT code (PAW, 480 eV, dipole correction) relaxed up to 6 Å on each side of the interface, and the same atoms of each slab alone, for up to three pairs of endings. The values are those of the pair with the highest work of separation less the cost of its two cuts, which is the potential's less what the bare slabs gain in DFT. Band edges are those of the unstrained bulk crystals in HSE06, plus any spin–orbit shift from r²SCAN in VASP, lined up by the atoms' potentials in each slab's middle, and followed to the interface along any field there.", "check_against_measurements": {"summary": "The barriers were compared with published measurements on 249 pairs, whatever face was measured and with a pair's two barriers related by its measured gap, and were 0.45 eV off for electrons and 0.53 for holes (root mean square), with the largest misses on wide gaps. Their differences between two substrates under one metal beat predicting none, though for electrons only narrowly without the gaps of over 5 eV, but those between two metals on one substrate didn't: they were 0.44 eV off against 0.38, though 70% of those measured at 0.2 eV or more had the right sign. The works were compared with those of 62 pairs, mostly from liquid drops on ceramics or glass and then raised by 28% (the median by which the solid metals' calculated surface energies exceed their liquids' measured surface tensions), and were 0.76 J/m² too high on average, most of all on nitrides, SiC and diamond, and their differences were worse than predicting none (1.04 against 0.54 J/m²). The dipole is unchecked. Where two metals' barriers were calculated to differ by 0.65 eV or more, the measured difference was typically a third of that, so a ranking of metals is the calculation's, and may not hold in real contacts. The 25 electron barriers that were calculated at 0.6 eV or less, with 1.5 eV or more for holes, were 0.5 eV too low on average. About a fifth of the library was added after this comparison: most of its magnets, ordered alloys and semimetals, every crystal of over 24 atoms, and those with Pr, Nd or a noble gas. Eleven electron barriers with those metals, seven of them Cr's, were then 0.77 eV off, or 0.43 without Cr on BN, which was 2.2 eV too low. Three more were stopped unfinished.", "properties": {"electron barrier": {"bar": "missed, with an error in a change of substrate of 0.63 eV, against a bar of 0.40 and 1.31 for predicting no change", "least_change_taken_as_resolved": "0.65 eV"}, "hole barrier": {"bar": "missed, with an error in a change of substrate of 0.80 eV, against a bar of 0.40 and 1.71 for predicting no change", "least_change_taken_as_resolved": "0.8 eV"}}, "failed": {"a barrier's change between two metals on one substrate": "an error of 0.44 eV, against a bar of 0.40 and 0.38 for predicting no change", "work of separation": "an error in a change of 1.04 J/m², against a bar of 0.45 and 0.54 for predicting no change"}}, "known_limit": "Against measurements of liquid metals on crystals with a gap, this method's works of separation did worse than predicting no change. They are those of ideal, clean faces, and can be many times the measured ones, above all on diamond, SiC and nitrides.", "warnings": ["Nothing tests how far the two crystals would react in time, or whether this interface could be grown. Other faces, endings or oxygen contents can give very different values."], "caution": "Some of these results are doubtful; see the notes after them.", "substrate": {"formula": "InGaO3", "space_group": "P6_3/mmc", "lattice_lengths_A": [3.322, 3.322, 12.027], "face": "(11-20)", "cells_in_the_ending": 1, "outer_planes_before_relaxing": "In₂Ga₂O₆, In₂Ga₂O₆ at 1.7 Å", "on_the_relaxed_bare_face": "each element's outermost atom lies at a depth of 0.0 Å for O, 0.2 Å for In and 0.3 Å for Ga", "hse06_gap_eV": 3.3, "r2scan_rvv10_gap_without_spin_orbit_coupling_eV": 2.19, "spin_orbit_coupling_included": true, "bare_ionisation_energy_eV": 7.21, "bare_electron_affinity_eV": 3.92}, "film": {"formula": "V3B4", "space_group": "Immm", "lattice_lengths_A": [2.967, 3.022, 13.148], "face": "(001)", "cells_in_the_ending": 1, "outer_planes_before_relaxing": "V, B at 0.7 Å, B at 1.6 Å, V at 2.5 Å", "on_the_relaxed_bare_face": "each element's outermost atom lies at a depth of 0.0 Å for V and 0.6 Å for B", "note": "The lattice lengths are the unstrained crystal's, and the bare levels the strained film's.", "bare_work_function_eV": 4.17}, "fit": "8 cells of V₃B₄(001) on 1 of InGaO₃(11-20), with [100] along [1-100], in 69.2 Å² and 222 atoms; the film is strained by −0.5% and −3.0% in the plane and +0.7% along its normal", "values": {"electron_barrier_eV": -0.18, "hole_barrier_eV": 3.47, "work_of_separation_J_per_m2": 3.1, "shortest_distance_across_A": 1.86, "interface_dipole_eV": 0.43}, "standard_errors": {"electron_barrier_eV": 0.2, "hole_barrier_eV": 0.2, "interface_dipole_eV": 0.2}, "definitions": {"electron_barrier_eV": "The substrate's conduction edge less the Fermi level.", "hole_barrier_eV": "The Fermi level less the substrate's valence edge.", "work_of_separation_J_per_m2": "The energy to part the interface into two relaxed slabs, with the film still strained.", "shortest_distance_across_A": "The shortest distance between an atom of the substrate and one of the film.", "interface_dipole_eV": "How far joining raises the film's levels against the substrate's, from where a common vacuum level puts them.", "standard_errors": "Rough allowances for tied endings, a field in a slab, charge in r²SCAN's bands or a semimetal's gap on the k-mesh. They aren't statistical, and leave out the method's own error."}, "search": ["the learned potential PET-MAD, with D3's dispersion, relaxed 32 placings, and has a work of separation of 3.19 J/m² for this one", "InGaO₃ ends, before relaxing and in one cell of its face, in In₂Ga₂O₆, In₂Ga₂O₆ at 1.7 Å", "V₃B₄ ends, before relaxing and in one cell of its face, in V, B at 0.7 Å, B at 1.6 Å, V at 2.5 Å"], "other_endings": [], "bonding": "shortest distance across 1.86 Å (V–O, the film's atom first); contacts within 1.17 times their covalent radii and 0.7 Å of both atoms' shortest: V–O 11.6 per nm² at 1.86–2.47 Å, V–Ga 2.9 per nm² at 2.63 Å, V–In 5.8 per nm² at 2.67–2.68 Å", "structure": {"cell_A": [[5.753, 0.0, 0.0], [0.0, 12.027, 0.0], [0.0, 0.0, 43.2]], "symbols": "In In Ga Ga O O O O O O In In Ga Ga O O O O O O In In Ga Ga O O O O O O In In Ga Ga O O O O O O In In Ga Ga O O O O O O In In Ga Ga O O O O O O In In Ga Ga O O O O O O In In Ga Ga O O O O O O In In Ga Ga O O O O O O In In Ga Ga O O O O O O In In Ga Ga O O O O O O V B B V B B V V B B V B B V V B B V B B V V B B V B B V V B B V B B V V B B V B B V V B B V B B V V B B V B B V V B B V B B V V B B V B B V V B B V B B V V B B V B B V V B B V B B V V B B V B B V V B B V B B V V B B V B B V", "substrate_atoms": 110, "positions_from_the_learned_potential_A": [[5.73, 11.67, 6.73], [0.03, 5.65, 6.73], [4.19, 2.96, 6.81], [1.57, 8.97, 6.81], [0.24, 3.33, 6.63], [5.51, 9.35, 6.63], [4.14, 1.07, 6.58], [1.91, 10.85, 6.53], [1.61, 7.08, 6.58], [3.85, 4.84, 6.53], [2.87, 0.06, 8.15], [2.88, 6.08, 8.15], [1.09, 2.98, 8.26], [4.67, 9.0, 8.26], [2.98, 2.9, 8.28], [2.77, 8.91, 8.28], [0.97, 1.01, 8.17], [4.65, 10.97, 8.44], [4.79, 7.02, 8.17], [1.11, 4.96, 8.44], [5.74, 0.05, 9.94], [0.01, 6.07, 9.94], [3.88, 3.02, 9.96], [1.87, 9.03, 9.96], [0.05, 2.94, 9.9], [5.7, 8.95, 9.9], [3.82, 1.06, 9.95], [1.88, 10.99, 9.89], [1.93, 7.07, 9.95], [3.88, 4.97, 9.89], [2.88, 0.0, 11.58], [2.88, 6.01, 11.58], [0.96, 3.01, 11.58], [4.79, 9.02, 11.58], [2.88, 3.01, 11.58], [2.88, 9.02, 11.58], [0.96, 1.05, 11.58], [4.79, 10.98, 11.58], [4.79, 7.07, 11.58], [0.96, 4.96, 11.58], [5.75, 0.0, 13.24], [5.75, 6.01, 13.24], [3.84, 3.01, 13.24], [1.92, 9.02, 13.24], [5.75, 3.01, 13.24], [5.75, 9.02, 13.24], [3.84, 1.05, 13.24], [1.92, 10.98, 13.24], [1.92, 7.07, 13.24], [3.84, 4.96, 13.24], [2.88, 0.0, 14.9], [2.88, 6.01, 14.9], [0.96, 3.01, 14.9], [4.79, 9.02, 14.9], [2.88, 3.01, 14.9], [2.88, 9.02, 14.9], [0.96, 1.05, 14.9], [4.79, 10.98, 14.9], [4.79, 7.07, 14.9], [0.96, 4.96, 14.9], [5.75, 0.0, 16.56], [5.75, 6.01, 16.56], [3.84, 3.01, 16.56], [1.92, 9.02, 16.56], [5.75, 3.01, 16.56], [5.75, 9.02, 16.56], [3.84, 1.05, 16.56], [1.92, 10.98, 16.56], [1.92, 7.07, 16.56], [3.84, 4.96, 16.56], [2.88, 0.0, 18.22], [2.88, 6.01, 18.22], [0.96, 3.01, 18.22], [4.79, 9.02, 18.22], [2.88, 3.01, 18.22], [2.88, 9.02, 18.22], [0.96, 1.05, 18.22], [4.79, 10.98, 18.22], [4.79, 7.07, 18.22], [0.96, 4.96, 18.22], [0.0, 12.01, 19.84], [0.0, 6.03, 19.84], [3.85, 3.01, 19.81], [1.9, 9.02, 19.85], [5.75, 3.01, 19.9], [5.73, 9.02, 19.94], [3.85, 1.03, 19.92], [1.91, 10.98, 19.92], [1.91, 7.06, 19.92], [3.85, 4.98, 19.92], [2.9, 12.02, 21.55], [2.9, 6.03, 21.55], [0.93, 3.01, 21.56], [4.77, 9.02, 21.61], [2.83, 3.01, 21.39], [2.87, 9.02, 21.5], [0.98, 1.04, 21.53], [4.8, 11.01, 21.58], [4.8, 7.03, 21.58], [0.97, 4.98, 21.53], [0.15, 11.99, 23.13], [0.15, 6.05, 23.13], [3.74, 3.01, 23.02], [1.89, 9.02, 23.14], [5.58, 3.01, 23.23], [5.73, 9.02, 23.32], [3.08, 1.33, 23.42], [2.17, 10.89, 23.3], [2.17, 7.15, 23.3], [3.07, 4.69, 23.42], [1.22, 6.01, 36.67], [2.66, 7.51, 36.15], [1.22, 7.52, 35.17], [2.66, 6.02, 34.27], [1.22, 7.52, 33.43], [2.66, 7.52, 32.49], [4.1, 6.02, 31.82], [2.66, 4.51, 30.17], [4.1, 6.02, 29.51], [2.66, 6.02, 28.57], [1.22, 7.52, 27.7], [2.66, 6.02, 26.83], [4.11, 6.02, 25.92], [2.64, 7.5, 25.2], [1.22, 3.01, 36.67], [2.66, 4.51, 36.15], [1.22, 4.51, 35.17], [2.66, 3.01, 34.27], [1.22, 4.51, 33.43], [2.66, 4.51, 32.49], [4.1, 3.01, 31.82], [2.66, 1.51, 30.17], [4.1, 3.01, 29.51], [2.66, 3.01, 28.57], [1.22, 4.51, 27.71], [2.67, 3.01, 26.84], [4.09, 3.01, 25.92], [2.68, 4.54, 25.2], [1.22, 0.0, 36.67], [2.66, 1.5, 36.15], [1.22, 1.5, 35.17], [2.66, 0.0, 34.27], [1.22, 1.5, 33.43], [2.66, 1.51, 32.49], [4.1, 0.0, 31.82], [2.66, 10.53, 30.17], [4.1, 0.0, 29.51], [2.66, 12.03, 28.57], [1.22, 1.5, 27.71], [2.66, 12.02, 26.83], [4.11, 12.02, 25.92], [2.68, 1.47, 25.2], [1.22, 9.02, 36.67], [2.66, 10.52, 36.15], [1.22, 10.52, 35.17], [2.66, 9.02, 34.27], [1.22, 10.52, 33.43], [2.66, 10.53, 32.49], [4.1, 9.02, 31.82], [2.66, 7.52, 30.17], [4.1, 9.02, 29.51], [2.66, 9.02, 28.56], [1.22, 10.52, 27.7], [2.65, 9.02, 26.83], [4.06, 9.02, 25.91], [2.65, 10.54, 25.2], [4.1, 6.01, 36.67], [5.54, 7.51, 36.15], [4.1, 7.52, 35.17], [5.54, 6.02, 34.27], [4.1, 7.52, 33.43], [5.54, 7.52, 32.49], [1.22, 6.02, 31.82], [5.54, 4.51, 30.17], [1.22, 6.02, 29.51], [5.54, 6.02, 28.57], [4.1, 7.52, 27.71], [5.54, 6.02, 26.83], [1.22, 6.02, 25.92], [5.5, 7.59, 25.26], [4.1, 3.01, 36.67], [5.54, 4.51, 36.15], [4.1, 4.51, 35.17], [5.54, 3.01, 34.27], [4.1, 4.51, 33.43], [5.54, 4.51, 32.49], [1.22, 3.01, 31.82], [5.54, 1.51, 30.17], [1.22, 3.01, 29.51], [5.54, 3.01, 28.57], [4.1, 4.51, 27.7], [5.55, 3.01, 26.84], [1.26, 3.01, 25.92], [5.57, 4.47, 25.25], [4.1, 0.0, 36.67], [5.54, 1.5, 36.15], [4.1, 1.5, 35.17], [5.54, 0.0, 34.27], [4.1, 1.5, 33.43], [5.54, 1.51, 32.49], [1.22, 0.0, 31.82], [5.54, 10.53, 30.17], [1.22, 0.0, 29.51], [5.54, 12.03, 28.57], [4.1, 1.51, 27.7], [5.54, 12.03, 26.83], [1.22, 12.03, 25.92], [5.57, 1.55, 25.25], [4.1, 9.02, 36.67], [5.54, 10.52, 36.15], [4.1, 10.52, 35.17], [5.54, 9.02, 34.27], [4.1, 10.52, 33.43], [5.54, 10.53, 32.49], [1.22, 9.02, 31.82], [5.54, 7.52, 30.17], [1.22, 9.02, 29.51], [5.53, 9.02, 28.57], [4.1, 10.53, 27.71], [5.53, 9.02, 26.85], [1.23, 9.02, 25.91], [5.5, 10.46, 25.26]], "relaxed_positions_A": [[5.73, 11.67, 6.73], [0.03, 5.65, 6.73], [4.19, 2.96, 6.81], [1.57, 8.97, 6.81], [0.24, 3.33, 6.63], [5.51, 9.35, 6.63], [4.14, 1.07, 6.58], [1.91, 10.85, 6.53], [1.61, 7.08, 6.58], [3.85, 4.84, 6.53], [2.87, 0.06, 8.15], [2.88, 6.08, 8.15], [1.09, 2.98, 8.26], [4.67, 9.0, 8.26], [2.98, 2.9, 8.28], [2.77, 8.91, 8.28], [0.97, 1.01, 8.17], [4.65, 10.97, 8.44], [4.79, 7.02, 8.17], [1.11, 4.96, 8.44], [5.74, 0.05, 9.94], [0.01, 6.07, 9.94], [3.88, 3.02, 9.96], [1.87, 9.03, 9.96], [0.05, 2.94, 9.9], [5.7, 8.95, 9.9], [3.82, 1.06, 9.95], [1.88, 10.99, 9.89], [1.93, 7.07, 9.95], [3.88, 4.97, 9.89], [2.88, 0.0, 11.58], [2.88, 6.01, 11.58], [0.96, 3.01, 11.58], [4.79, 9.02, 11.58], [2.88, 3.01, 11.58], [2.88, 9.02, 11.58], [0.96, 1.05, 11.58], [4.79, 10.98, 11.58], [4.79, 7.07, 11.58], [0.96, 4.96, 11.58], [5.75, 0.0, 13.24], [5.75, 6.01, 13.24], [3.84, 3.01, 13.24], [1.92, 9.02, 13.24], [5.75, 3.01, 13.24], [5.75, 9.02, 13.24], [3.84, 1.05, 13.24], [1.92, 10.98, 13.24], [1.92, 7.07, 13.24], [3.84, 4.96, 13.24], [2.88, 0.0, 14.9], [2.88, 6.01, 14.9], [0.96, 3.01, 14.9], [4.79, 9.02, 14.9], [2.88, 3.01, 14.9], [2.88, 9.02, 14.9], [0.96, 1.05, 14.9], [4.79, 10.98, 14.9], [4.79, 7.07, 14.9], [0.96, 4.96, 14.9], [5.75, 0.0, 16.56], [5.75, 6.01, 16.56], [3.84, 3.01, 16.56], [1.92, 9.02, 16.56], [5.75, 3.01, 16.56], [5.75, 9.02, 16.56], [3.84, 1.05, 16.56], [1.92, 10.98, 16.56], [1.92, 7.07, 16.56], [3.84, 4.96, 16.56], [2.88, 0.0, 18.22], [2.88, 6.01, 18.22], [0.96, 3.01, 18.22], [4.79, 9.02, 18.22], [2.88, 3.01, 18.22], [2.88, 9.02, 18.22], [0.96, 1.05, 18.22], [4.79, 10.98, 18.22], [4.79, 7.07, 18.22], [0.96, 4.96, 18.22], [0.0, 12.01, 19.86], [0.01, 6.03, 19.86], [3.86, 3.01, 19.81], [1.91, 9.02, 19.87], [5.75, 3.01, 19.88], [5.74, 9.02, 19.92], [3.85, 1.03, 19.9], [1.92, 10.99, 19.91], [1.92, 7.06, 19.91], [3.86, 4.98, 19.9], [2.9, 12.03, 21.57], [2.9, 6.01, 21.57], [0.92, 3.01, 21.57], [4.78, 9.02, 21.63], [2.83, 3.01, 21.37], [2.88, 9.02, 21.5], [0.96, 1.05, 21.52], [4.81, 11.0, 21.57], [4.81, 7.04, 21.57], [0.96, 4.96, 21.52], [0.13, 12.01, 23.14], [0.13, 6.03, 23.14], [3.76, 3.01, 22.98], [1.91, 9.02, 23.16], [5.6, 3.01, 23.24], [5.71, 9.02, 23.34], [3.13, 1.34, 23.41], [2.11, 10.91, 23.26], [2.11, 7.13, 23.26], [3.13, 4.68, 23.41], [1.21, 6.01, 36.69], [2.65, 7.51, 36.17], [1.21, 7.52, 35.19], [2.65, 6.01, 34.29], [1.21, 7.52, 33.46], [2.65, 7.52, 32.51], [4.09, 6.01, 31.84], [2.65, 4.51, 30.19], [4.09, 6.01, 29.52], [2.65, 6.02, 28.57], [1.21, 7.51, 27.71], [2.65, 6.03, 26.82], [4.1, 6.04, 25.92], [2.63, 7.5, 25.19], [1.21, 3.01, 36.69], [2.65, 4.51, 36.17], [1.21, 4.51, 35.19], [2.65, 3.01, 34.29], [1.21, 4.51, 33.46], [2.65, 4.51, 32.51], [4.09, 3.01, 31.84], [2.65, 1.5, 30.19], [4.09, 3.01, 29.52], [2.65, 3.01, 28.58], [1.21, 4.52, 27.72], [2.65, 3.01, 26.84], [4.07, 3.01, 25.93], [2.66, 4.55, 25.21], [1.21, -0.0, 36.69], [2.65, 1.5, 36.17], [1.21, 1.5, 35.19], [2.65, 0.0, 34.29], [1.21, 1.5, 33.46], [2.65, 1.5, 32.51], [4.09, 0.0, 31.84], [2.65, 10.52, 30.19], [4.09, 0.0, 29.52], [2.65, 12.03, 28.57], [1.21, 1.5, 27.72], [2.65, 12.01, 26.82], [4.1, 12.0, 25.92], [2.66, 1.47, 25.21], [1.21, 9.02, 36.69], [2.65, 10.52, 36.17], [1.21, 10.52, 35.19], [2.65, 9.02, 34.29], [1.21, 10.52, 33.46], [2.65, 10.52, 32.51], [4.09, 9.02, 31.84], [2.65, 7.52, 30.19], [4.09, 9.02, 29.53], [2.65, 9.02, 28.58], [1.21, 10.53, 27.71], [2.65, 9.02, 26.84], [4.05, 9.02, 25.92], [2.63, 10.54, 25.19], [4.09, 6.01, 36.69], [5.53, 7.51, 36.17], [4.09, 7.52, 35.19], [5.53, 6.01, 34.29], [4.09, 7.52, 33.46], [5.53, 7.52, 32.51], [1.21, 6.01, 31.84], [5.53, 4.51, 30.19], [1.21, 6.02, 29.52], [5.53, 6.01, 28.57], [4.08, 7.51, 27.72], [5.52, 6.02, 26.82], [1.2, 6.02, 25.93], [5.51, 7.62, 25.27], [4.09, 3.01, 36.69], [5.53, 4.51, 36.17], [4.09, 4.51, 35.19], [5.53, 3.01, 34.29], [4.09, 4.51, 33.46], [5.53, 4.51, 32.51], [1.21, 3.01, 31.84], [5.53, 1.5, 30.19], [1.21, 3.01, 29.52], [5.53, 3.01, 28.58], [4.09, 4.52, 27.7], [5.53, 3.01, 26.86], [1.25, 3.01, 25.93], [5.55, 4.44, 25.26], [4.09, -0.0, 36.69], [5.53, 1.5, 36.17], [4.09, 1.5, 35.19], [5.53, 0.0, 34.29], [4.09, 1.5, 33.46], [5.53, 1.5, 32.51], [1.21, 0.0, 31.84], [5.53, 10.52, 30.19], [1.21, -0.0, 29.52], [5.53, 12.03, 28.57], [4.09, 1.49, 27.7], [5.52, 12.02, 26.82], [1.2, 12.03, 25.93], [5.55, 1.58, 25.26], [4.09, 9.02, 36.69], [5.53, 10.52, 36.17], [4.09, 10.52, 35.19], [5.53, 9.02, 34.29], [4.09, 10.52, 33.46], [5.53, 10.52, 32.51], [1.21, 9.02, 31.84], [5.53, 7.52, 30.19], [1.21, 9.02, 29.52], [5.52, 9.02, 28.58], [4.08, 10.53, 27.72], [5.52, 9.02, 26.86], [1.23, 9.02, 25.95], [5.51, 10.42, 25.27]], "largest_force_eV_per_A": 0.022}, "notes_on_the_results": {"warnings": ["The Fermi level has reached r²SCAN's own conduction band, whose carriers hold it back, so the barriers are less sure. The edges are read just behind the relaxed atoms.", "A negative barrier's size isn't reliable, since the edges were corrected after the charge had settled, and the k-mesh misses the band's extremum. It means that there is little or no barrier, and that the other is about the gap."]}, "run_times": ["structure search with the learned potential PET-MAD and D3 (222 atoms): 575 s on 16 vCPUs (AMD EPYC).", "r²SCAN+rVV10 potentials and edges of a bulk crystal in our DFT code (10 atoms): 6 s on 16 vCPUs (AMD EPYC).", "HSE06 band edges of a bulk crystal in our DFT code (10 atoms): 8 s on 16 vCPUs (AMD EPYC).", "r²SCAN+rVV10 relaxation of a slab in our DFT code, 3 runs (110 to 222 atoms): 58 to 1,324 s each on 16 vCPUs (AMD EPYC, Intel Xeon).", "r²SCAN+rVV10 single point of a slab in our DFT code (222 atoms): 270 s on 60 vCPUs (Intel Xeon).", "r²SCAN+rVV10 single point of a slab in our DFT code, 2 runs (110 to 112 atoms): 47 to 399 s each on 16 vCPUs (Intel Xeon)."]}